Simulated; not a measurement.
{"formula": "Ta2MoTe6", "space_group": "Cm", "property": "magnetic ground state among collinear orders", "method": {"name": "r²SCAN+rVV10", "program": "dft", "known_error": "On metals with no moment on V to Ni or in an f shell in our tests, it told rightly whether a magnet has a net moment or is an antiferromagnet in 4 of 7, gave moments to 7 of 18 that have no magnetic order, and made weak magnets' moments several times too large. Its competing phases and elements may have used any of our builds. Put on one zero, their energies agreed within 0.13 meV per atom in nine of ten, but about one magnetic run in fifty ended in another state."}, "notes": ["The moments are spins alone, and a site's is that within a sphere whose radius is about 0.4 of its atom's shortest bond.", "The values with spin–orbit coupling rest on a further run, with no atom moved and the spins started along c. All the others leave it out."], "caution": "Some of these results are doubtful; see the notes after them.", "structure": {"cell": {"a": 6.321, "b": 10.95, "c": 7.252, "beta": 106.9}, "sites": [["Ta", "4b", 0, 0.1668, 0], ["Mo", "2a", 0.5025, 0, -0.0001], ["Te", "2a", 0.0862, 0, 0.7408], ["Te", "2a", 0.2582, 0, 0.2579], ["Te", "4b", 0.0784, 0.3354, 0.7398], ["Te", "4b", 0.2518, 0.3354, 0.2595]], "relaxed_in": "r²SCAN+rVV10", "starting_structure": "a guess, made by putting other elements into another crystal's structure, and relaxing or resizing it with learned potentials"}, "values": {"magnetic_order": "antiferromagnetic", "kind_of_order_is_decided_in_this_method": true, "net_moment_μB_per_formula_unit": 0.0, "site_moments_μB": {"Ta": [0.05, -0.05], "Mo": [0.63, -0.63]}, "with_spin_orbit": {"sizes_of_spin_moments_μB": {"Mo": 0.58}}, "without_it_on_the_same_k_points": {"sizes_of_spin_moments_μB": {"Mo": 0.66}}, "list_of_orders": [{"order": "the ground state's order (spins opposed in 2/3 of the Mo–Mo pairs at 6.32 Å and all at 7.21 Å)", "energy_meV_per_magnetic_atom": -13.1}, {"order": "spins opposed in 2/3 of the Mo–Mo pairs at 6.32 Å and none at 7.21 Å", "energy_meV_per_magnetic_atom": -13.0}, {"order": "spins opposed in 2/3 of the Mo–Mo pairs at 6.32 Å and half at 7.21 Å (0.4 μB on Mo)", "energy_meV_per_magnetic_atom": -5.1}, {"order": "no moments", "energy_meV_per_magnetic_atom": 0}]}, "ground_state": {"method": "r²SCAN+rVV10", "program": "dft", "energy_above_hull_meV_per_atom": 25}, "notes_on_the_results": {"notes": ["By their coarse meshes of k-points, the list's energies can be several meV off.", "Learned potentials relaxed some other structures of this formula and put them higher, and DFT didn't calculate them, so one may still be lower.", "Spins are opposed in 2/3 of the Mo–Mo pairs at 6.32 Å and in all at 7.25 Å. The spins form alternating (1 1 −1) layers, 4.8 Å apart. Only some starts reach its moments, and DFT often gives such a metal moments that the real one lacks, so this one's may not be real.", "This is the lowest state found from ten collinear starts. The list's distances and energies, per Mo, are from rougher runs with fewer k-points, on the structure relaxed from parallel spins. With the two compared states relaxed and with the full k-points, this state lies 12.9 meV per Mo below the state without moments. The list leaves out further states, from +4.2 up.", "In its magnetic order, a distortion shifts atoms by up to 0.01 Å, which is averaged out in the structure that is given."]}}